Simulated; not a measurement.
{"reaction": "MoO2F2 + BH3 → MoH(O)2F + BH2F", "what": "Exchange of ligands in the gas: F on Mo changes places with H on the B of BH3.", "about": "One reaction of two uncharged molecules in the gas. The first is a precursor for atomic layer or chemical vapour deposition, a fragment of one or the product of its earlier exchanges, and the other a co-reactant, etchant, by-product or radical that it may meet. Such reactions run where doses overlap, and are only analogues of those on a surface. The reaction was listed by rule, so the same pair may react faster in another way, and its molecules may never have been made. Each is taken as a monomer, though some, such as BH3 and many of Al's, dimerise. Formulas show which atoms are joined, and no multiple bonds.", "method": {"program": "PySCF 2.15.1, in Gaussian basis sets with density fitting. Elements beyond Kr have scalar-relativistic core potentials, and lighter ones no relativity.", "search": "The learned potential OrbMol-v2 searched each molecule's shapes, conformers and spins. It sought the path from random guesses with the bonds half made, and by drawing the free molecules together, and followed each saddle down on both sides. Isomers of one complex are taken to interconvert freely.", "structures": "The lowest few forms of each molecule and the lowest path's saddles were relaxed in ωB97X-D3(BJ), in def2-TZVP with def2-SVP on C and H. So were that path's intermediates, and the reactants' complex and the deepest one where the potential binds them by over 34 kJ/mol, in one whole spin. That functional also gave the harmonic vibrations (by finite differences), the dipoles, the Mayer bond orders and the Hirshfeld charges, whose free atoms are spherical, spin-restricted Hartree–Fock ones.", "energies": "Single points on those structures in def2-TZVPD, with no counterpoise correction. ωB97M-V is the main method, and each molecule has the spin that is lowest in it. Open shells are unrestricted, and so is a singlet saddle, pair's complex or molecule with a partly filled d shell, where ωB97X-D3(BJ) finds that lower. Those states were tested for stability only in that functional, from which the others start. The d⁰ molecules of Cr, Ru and Os were tested too, unless a doubt says otherwise, but are taken as open shells only where all four functionals prefer that by 8 kJ/mol or more, since exact exchange favours it. Other singlet molecules are restricted and untested. r²SCAN has no exact exchange, and usually puts barriers too low. Spin–orbit coupling is left out, but for the levels of free O, OH and halogen atoms, which are from separate first-order PBE0 runs in our DFT code.", "CCSD(T)": "On restricted Hartree–Fock orbitals with a frozen core, in def2-TZVPP, plus MP2's change on going to def2-QZVPP. It isn't extrapolated to a complete basis. Transition metals' outer s and p shells, and the d shells of Ga to Br and In to I, are correlated in these valence bases with no counterpoise correction, which overbinds their saddles and complexes (by up to 26 kJ/mol, or 39%, in a few tests in MP2).", "thermal_terms": "Ideal gases at 1 bar, of rigid rotors with unscaled harmonic vibrations, each in one conformer. The entropy of modes under about 100 cm⁻¹ is damped by Grimme's formula. All the methods share these terms.", "rates": "Transition-state theory from the free reactants over each saddle, with Eckart's tunnelling. That is in series with their meeting, as hard spheres 5 Å across, and with the products' parting, by detailed balance with such a meeting (or for a single product, with its falling apart at kT/h). They're forward rates, in the limit of high pressure, with any complex in a steady state. An error of 10 kJ/mol changes one eightfold at 300 °C. The shared entropies' error can be tenfold too, and isn't in the spread."}, "known_errors": ["Against measurements on small molecules, ωB97M-V missed three of our five marks. Its reaction enthalpies are off by 7 kJ/mol on average (8%) in 27 cases with no transition metal, which passed, and by 20 (24%) in 14 with one, which missed. Its 16 rates of abstraction are off threefold on average, which passed. Its 12 other rates are off twentyfold, and their changes between like cases by 106%, which missed. The worst are its only two of transition metals: Ti(NMe2)4 with NH3 is ten million times too slow, for no known reason, and Fe(CO)4 with H2, which changes spin, 20,000 times too fast. Its 20 activation energies are off by 7 kJ/mol (42%), which missed. In that order CCSD(T), which lacks that Ti case, is off by 6%, 16%, elevenfold, eightfold and 21%. Four more cases have no calculated rate. Nearly all the rates are of silanes and germanes, and none is of Mo, W, Ru, Rh or Ir, nor of an exchange between centres, a silylation, an addition to an oxo or a transfer of O.", "In 47 random cases with a rate, most of them small, a separate search from other random starts gave one over ten times higher in 1 (2%), by 300,000 times, and over ten times lower in 2.", "DFT refines only the potential's lowest saddle for a stage, unless that fails. "], "molecules": {"MoO2F2": {"spin": "singlet", "reacting_bonds": ["Mo–F 1.84 Å, order 0.82"], "charges_e": ["Mo +1.10"], "dipole_D": 0.82, "symmetry_number": 2}, "BH3": {"spin": "singlet", "reacting_bonds": ["B–H 1.20 Å, order 0.98"], "charges_e": ["B +0.18"], "dipole_D": 0.0, "symmetry_number": 6}, "MoH(O)2F": {"spin": "singlet", "reacting_bonds": ["Mo–H 1.70 Å, order 0.93"], "charges_e": ["Mo +0.97"], "dipole_D": 1.45, "symmetry_number": 1}, "BH2F": {"spin": "singlet", "reacting_bonds": ["B–F 1.32 Å, order 1.21"], "charges_e": ["B +0.26"], "dipole_D": 0.79, "symmetry_number": 2}}, "reaction_enthalpy_at_298_K_kJ_mol": {"ωB97M-V": -28.3, "PW6B95-D3(BJ)": -27.8, "PBE0-D3(BJ)": -24.2, "r²SCAN-D4": -11.4, "CCSD(T)": -27.9, "range": "16.9 kJ/mol, 71% of their mean size", "signs": "agree"}, "of_which_zero_point_kJ_mol": 2.6, "reaction_entropy_at_298_K_J_mol_K": 21.4, "ωB97M-V_reaction_free_energy_at_1_bar_kJ_mol": {"100 °C": -36.2, "200 °C": -38.2, "300 °C": -40.0, "400 °C": -41.8}, "paths": [{"whole_spin": "singlet", "tries": 64, "path": "The lowest found. A lower one may exist.", "stages": [{"no_barrier": "On the potential the free reactants can fall together into an intermediate with both the old and the new bonds with no barrier. ωB97X-D3(BJ) single points at 19 places on that approach, from +1 to -75 kJ/mol over those molecules in their lowest spins, show none over 4 kJ/mol, though one between two of them wouldn't show, and that functional and basis tend to bind more than ωB97M-V does."}, {"no_barrier": "On the potential the free products can fall together into an intermediate with both the old and the new bonds with no barrier. ωB97X-D3(BJ) single points at 20 places on that approach, from +1 to -50 kJ/mol over those molecules in their lowest spins, show none over 4 kJ/mol, though one between two of them wouldn't show, and that functional and basis tend to bind more than ωB97M-V does."}], "lowest_complexes_found": [{"what": "the reactants' complex", "enthalpy_over_the_free_reactants_at_298_K_kJ_mol": {"ωB97M-V": -78.4, "PW6B95-D3(BJ)": -89.8, "PBE0-D3(BJ)": -95.2, "r²SCAN-D4": -95.8, "range": "17.4 kJ/mol, 19% of their mean size", "signs": "agree"}, "entropy_at_298_K_J_mol_K": -143.5, "parting": ["Mo–F 1.85 Å, order 0.87", "B–H 1.36 Å, order 0.47"], "forming": ["Mo–H 1.85 Å, order 0.49", "B–F 3.30 Å, order 0.00"], "other_bonds_between_the_two": ["Mo–B 2.40 Å, order 0.28", "O–B 1.50 Å, order 0.77"], "charge_on_the_first_reactants_atoms_e": 0.1}, {"what": "an intermediate that of the reacting bonds has only the old Mo–F and the new Mo–H, off the path that was found", "enthalpy_over_the_free_reactants_at_298_K_kJ_mol": {"ωB97M-V": -89.2, "PW6B95-D3(BJ)": -89.8, "PBE0-D3(BJ)": -90.6, "r²SCAN-D4": -89.6, "range": "1.4 kJ/mol, 2% of their mean size", "signs": "agree"}, "entropy_at_298_K_J_mol_K": -130.2, "parting": ["Mo–F 1.86 Å, order 0.82", "B–H 2.90 Å, order 0.00"], "forming": ["Mo–H 1.68 Å, order 0.94", "B–F 3.91 Å, order 0.00"], "other_bonds_between_the_two": ["O–B 1.36 Å, order 1.11"], "charge_on_the_first_reactants_atoms_e": -0.07}, {"what": "an intermediate with both the old and the new bonds", "enthalpy_over_the_free_reactants_at_298_K_kJ_mol": {"ωB97M-V": -57.3, "PW6B95-D3(BJ)": -66.3, "PBE0-D3(BJ)": -66.7, "r²SCAN-D4": -64.9, "range": "9.4 kJ/mol, 15% of their mean size", "signs": "agree"}, "entropy_at_298_K_J_mol_K": -141.4, "parting": ["Mo–F 2.09 Å, order 0.32", "B–H 1.33 Å, order 0.53"], "forming": ["Mo–H 1.86 Å, order 0.40", "B–F 1.51 Å, order 0.67"], "other_bonds_between_the_two": ["Mo–B 2.54 Å, order 0.22"], "charge_on_the_first_reactants_atoms_e": 0.09}]}], "rates": {"no_saddle": "The methods enter only by the reaction's free energy, so their agreement says nothing of the rate's error.", "°C": [100, 200, 300, 400], "log10_rate_constant_cm3_per_molecule_and_s": {"hard spheres": [-9.2, -9.2, -9.1, -9.1]}, "ωB97M-V_log10_chance_per_collision": [0.0, 0.0, 0.0, 0.0], "ωB97M-V_limited_at_300_°C_by": "the reactants' meeting, so this is only a ceiling, and the need to line up can make the real rate far lower"}, "run_times": ["search over shapes, conformers and spins, with the learned potential OrbMol-v2, 4 runs (4 to 5 atoms): 12 to 15 s each on 4 vCPUs (AMD EPYC).", "ωB97X-D3(BJ) relaxations and vibrations, and single points in four functionals, in PySCF (5 atoms): 117 s on 8 vCPUs (AMD EPYC).", "ωB97X-D3(BJ) relaxations and vibrations, and single points in four functionals, in PySCF, 3 runs (4 to 5 atoms): 14 to 129 s each on 4 vCPUs (AMD EPYC).", "search for a reaction's path, with the learned potential OrbMol-v2 (9 atoms): 154 s on 16 vCPUs (AMD EPYC).", "ωB97X-D3(BJ) single points along a path, in PySCF, 2 runs (9 atoms): 134 s each on 8 vCPUs (AMD EPYC).", "ωB97X-D3(BJ) relaxation of a complex, its vibrations, and single points in four functionals, in PySCF, 3 runs (9 atoms): 298 to 349 s each on 8 vCPUs (AMD EPYC).", "CCSD(T) in a triple-zeta basis, and MP2 in that and a quadruple-zeta one, in PySCF, 2 runs (5 atoms): 140 to 209 s each on 8 vCPUs (AMD EPYC, Intel Xeon).", "CCSD(T) in a triple-zeta basis, and MP2 in that and a quadruple-zeta one, in PySCF, 2 runs (4 atoms): 5 to 11 s each on 4 vCPUs (AMD EPYC)."]}